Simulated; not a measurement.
{"material": "Pm-3m KHgF₃(100) on I4/mmm Sr₃Ti₂O₇(001)", "family": "junctions of semiconductors and insulators", "design": {"substrate": "Sr3Ti2O7", "film": "KHgF3", "fit": 1}, "method": "One abrupt interface between two stoichiometric slabs in vacuum, at 0 K, with the film strained to the substrate. Indices are on the axes of each space group's standard setting. Each crystal was relaxed beforehand in r²SCAN+rVV10 in VASP. The learned potential PET-MAD ranked its faces and endings, and with D3 chose the arrangement, and but for magnetic metals and some other magnets set the film's thinning and inner displacements and each slab's far face, which DFT holds as they are. r²SCAN+rVV10 in our DFT code (PAW, 480 eV, dipole correction) relaxed up to 6 Å on each side of the interface, and the same atoms of each slab alone, for up to three pairs of endings. The values are those of the pair with the highest work of separation less the cost of its two cuts, which is the potential's less what the bare slabs gain in DFT. Band edges are those of the unstrained bulk crystals in HSE06, plus any spin–orbit shift from r²SCAN in VASP, lined up by the atoms' potentials in each slab's middle, and followed to the interface along any field there.", "check_against_measurements": {"summary": "The valence offsets were compared with published measurements on 103 pairs, whatever face was measured, and the conduction offsets on 40, many of them derived from measured gaps. They were 0.91 and 0.93 eV off (root mean square). Half of the valence offsets were within 0.38 eV, but 19 missed by over 1 eV, and the worst by 3.9 eV. Sorted afterwards, those with a face that is said to be made neutral by a partly filled plane, or with a warning of a field, did no better than predicting no change, and those with a gap of over 6 eV were about 1.2 eV off. The work and the dipole are unchecked. About a fifth of the library was added after this comparison: most of its magnets, ordered alloys and semimetals, every crystal of over 24 atoms, and those with Pr, Nd or a noble gas.", "properties": {"valence offset": {"bar": "missed, with a mean error in a change of 0.92 eV, against a bar of 0.35 and 1.76 for predicting no change", "least_change_taken_as_resolved": "0.95 eV"}, "conduction offset": {"bar": "missed, with a mean error in a change of 0.70 eV, against a bar of 0.35 and 1.42 for predicting no change", "least_change_taken_as_resolved": "0.95 eV"}}}, "known_limit": "Our DFT code often warns that a k-mesh, which is shifted off Γ, lacks the crystal's symmetry. For 107 bulk crystals with that warning, the HSE06 gaps were within 0.1 eV of VASP's. Its effect on the slabs is untested.", "warnings": ["Nothing tests how far the two crystals would react in time, or whether this interface could be grown. Other faces, endings or oxygen contents can give very different values."], "caution": "Some of these results are doubtful; see the notes after them.", "substrate": {"formula": "Sr3Ti2O7", "space_group": "I4/mmm", "lattice_lengths_A": [3.896, 3.896, 20.329], "face": "(001)", "cells_in_the_ending": 1, "outer_planes_before_relaxing": "SrO, TiO₂ at 2.0 Å", "on_the_relaxed_bare_face": "each element's outermost atom lies at a depth of 0.0 Å for O, 0.2 Å for Sr and 1.9 Å for Ti", "hse06_gap_eV": 3.45, "r2scan_rvv10_gap_without_spin_orbit_coupling_eV": 2.35, "spin_orbit_coupling_included": true, "bare_ionisation_energy_eV": 4.76, "bare_electron_affinity_eV": 1.3}, "film": {"formula": "KHgF3", "space_group": "Pm-3m", "lattice_lengths_A": [4.51, 4.51, 4.51], "face": "(100)", "cells_in_the_ending": 1, "outer_planes_before_relaxing": "HgF₂, KF at 2.3 Å", "on_the_relaxed_bare_face": "each element's outermost atom lies at a depth of 0.0 Å for F, 0.5 Å for Hg and 2.9 Å for K", "note": "The lattice lengths are the unstrained crystal's, and the bare levels the strained film's.", "hse06_gap_eV": 2.17, "r2scan_rvv10_gap_without_spin_orbit_coupling_eV": 1.03, "spin_orbit_coupling_included": true, "bare_ionisation_energy_eV": 7.12, "bare_electron_affinity_eV": 4.95}, "fit": "4 cells of KHgF₃(100) on 5 of Sr₃Ti₂O₇(001), with [001] along [2-10], in 75.9 Å² and 220 atoms; the film is strained by −3.4% and −3.4% in the plane and +3.2% along its normal", "values": {"valence_offset_eV": -0.82, "conduction_offset_eV": -2.1, "work_of_separation_J_per_m2": 1.41, "shortest_distance_across_A": 2.1, "interface_dipole_eV": 1.55, "alignment": "staggered (type II), with the lower conduction edge in KHgF₃ and the higher valence edge in Sr₃Ti₂O₇"}, "standard_errors": {}, "definitions": {"valence_offset_eV": "The film's valence edge less the substrate's.", "conduction_offset_eV": "The film's conduction edge less the substrate's.", "work_of_separation_J_per_m2": "The energy to part the interface into two relaxed slabs, with the film still strained.", "shortest_distance_across_A": "The shortest distance between an atom of the substrate and one of the film.", "interface_dipole_eV": "How far joining raises the film's levels against the substrate's, from where a common vacuum level puts them."}, "search": ["the learned potential PET-MAD, with D3's dispersion, relaxed 32 placings of 2 pairs of endings, and has a work of separation of 1.46 J/m² for this one", "Sr₃Ti₂O₇ ends, before relaxing and in one cell of its face, in SrO, TiO₂ at 2.0 Å", "KHgF₃ ends, before relaxing and in one cell of its face, in HgF₂, KF at 2.3 Å"], "other_endings": ["in the same DFT with KHgF₃ ending in KF, HgF₂ at 2.3 Å, which ranks 0.77 J/m² behind: valence offset −1.65 eV, conduction offset −2.93 eV, dipole −0.29 eV and work of separation 0.65 J/m², with a bare ionisation energy of 6.11 eV for KHgF₃ and F–Sr nearest across (its joined cell's furthest atom, of F, moved 1.38 Å; less sure, for a field in a slab, charge in r²SCAN's own bands, states deep in a bare slab's gap and a rearranged joined cell)"], "bonding": "shortest distance across 2.10 Å (Hg–O, the film's atom first); contacts within 1.17 times their covalent radii and 0.7 Å of both atoms' shortest: Hg–O 5.3 per nm² at 2.10–2.20 Å, F–Sr 11.9 per nm² at 2.41–2.57 Å", "structure": {"cell_A": [[3.896, 7.792, 0.0], [-7.792, 3.896, 0.0], [0.0, 0.0, 53.76]], "symbols": "O Sr Ti O O Sr O O O Ti Sr O O Sr Ti O O Sr O O O Ti Sr O O Sr Ti O O Sr O O O Ti Sr O O Sr Ti O O Sr O O O Ti Sr O O Sr Ti O O Sr O O O Ti Sr O O Sr Ti O O Sr O O O Ti Sr O O Sr Ti O O Sr O O O Ti Sr O O Sr Ti O O Sr O O O Ti Sr O O Sr Ti O O Sr O O O Ti Sr O O Sr Ti O O Sr O O O Ti Sr O K F Hg F F K F Hg F F K F Hg F F K F Hg F F K F Hg F F K F Hg F F K F Hg F F K F Hg F F K F Hg F F K F Hg F F K F Hg F F K F Hg F F K F Hg F F K F Hg F F K F Hg F F K F Hg F F K F Hg F F K F Hg F F K F Hg F F K F Hg F F", "substrate_atoms": 120, "positions_from_the_learned_potential_A": [[-0.0, 7.79, 6.54], [-1.94, 5.85, 6.74], [-3.89, 3.9, 8.45], [-0.0, 5.84, 8.49], [-1.95, 7.79, 8.49], [-1.94, 5.85, 10.47], [-3.9, 3.89, 10.46], [-3.9, 5.84, 12.4], [-1.95, 3.9, 12.4], [-3.9, 3.9, 12.43], [-1.95, 5.84, 14.19], [-3.9, 3.9, 14.38], [-1.95, 5.84, 16.67], [-3.9, 3.9, 16.86], [-1.95, 5.84, 18.63], [-1.95, 7.79, 18.66], [-0.0, 5.84, 18.66], [-3.89, 3.93, 20.63], [-1.97, 5.89, 20.61], [-1.97, 3.91, 22.51], [-3.88, 5.86, 22.62], [-1.93, 5.9, 22.58], [-3.86, 4.12, 24.51], [-1.78, 5.79, 24.54], [-3.9, 3.89, 6.54], [-1.94, 9.74, 6.74], [-3.89, 7.79, 8.45], [-0.0, 9.74, 8.49], [-5.85, 3.89, 8.49], [-1.94, 9.74, 10.47], [-3.9, 7.79, 10.46], [-3.9, 9.74, 12.4], [-1.95, 7.79, 12.4], [-3.9, 7.79, 12.43], [-1.95, 9.74, 14.19], [-3.9, 7.79, 14.38], [-1.95, 9.74, 16.67], [-3.9, 7.79, 16.86], [-1.95, 9.74, 18.63], [-5.84, 3.9, 18.66], [-0.0, 9.74, 18.66], [-3.9, 7.79, 20.63], [-1.97, 9.69, 20.61], [-1.94, 7.8, 22.64], [-3.89, 9.75, 22.65], [-1.91, 9.8, 22.58], [-3.93, 7.82, 24.47], [-1.84, 9.91, 24.54], [-3.9, 7.79, 6.54], [-5.84, 5.85, 6.74], [-7.79, 3.9, 8.45], [-3.9, 5.84, 8.49], [1.95, 3.89, 8.49], [-5.84, 5.85, 10.47], [3.89, 7.79, 10.46], [0.0, 1.95, 12.4], [-5.84, 3.9, 12.4], [0.0, 0.0, 12.43], [-5.84, 5.84, 14.19], [-7.79, 3.9, 14.38], [-5.84, 5.84, 16.67], [0.0, 0.0, 16.86], [-5.84, 5.84, 18.63], [1.95, 3.9, 18.66], [-3.9, 5.84, 18.66], [-7.78, 3.9, 20.63], [-5.81, 5.83, 20.53], [-5.82, 3.88, 22.43], [-0.05, 1.96, 22.39], [-5.85, 5.85, 22.58], [-3.89, 11.68, 24.55], [-6.06, 5.79, 24.34], [3.89, 7.79, 6.54], [1.96, 5.85, 6.74], [0.01, 3.9, 8.45], [-3.9, 9.74, 8.49], [1.95, 7.79, 8.49], [1.95, 5.85, 10.47], [-0.0, 3.89, 10.46], [0.0, 5.84, 12.4], [-5.84, 7.79, 12.4], [0.0, 3.9, 12.43], [1.95, 5.84, 14.19], [0.0, 3.9, 14.38], [1.95, 5.84, 16.67], [0.0, 3.9, 16.86], [1.95, 5.84, 18.63], [1.95, 7.79, 18.66], [-3.9, 9.74, 18.66], [0.02, 3.9, 20.61], [1.99, 5.89, 20.6], [-5.84, 7.78, 22.42], [0.01, 5.85, 22.47], [1.96, 5.84, 22.58], [-0.01, 3.83, 24.28], [1.84, 5.54, 24.51], [-0.0, 3.89, 6.54], [-1.94, 1.95, 6.74], [0.01, 7.79, 8.45], [-0.0, 1.95, 8.49], [-1.95, 3.89, 8.49], [-1.94, 1.95, 10.47], [-0.0, 7.79, 10.46], [-3.9, 1.95, 12.4], [1.95, 7.79, 12.4], [0.0, 7.79, 12.43], [-1.95, 1.95, 14.19], [0.0, 7.79, 14.38], [-1.95, 1.95, 16.67], [0.0, 7.79, 16.86], [-1.95, 1.95, 18.63], [-1.95, 3.9, 18.66], [-0.0, 1.95, 18.66], [0.01, 7.8, 20.63], [-2.0, 1.91, 20.59], [1.96, 7.77, 22.67], [0.01, 9.7, 22.53], [-1.95, 1.98, 22.55], [0.07, 7.82, 24.45], [-1.92, 2.07, 24.52], [-6.06, 5.91, 46.98], [-2.41, 6.49, 47.22], [-3.0, 6.74, 45.02], [-5.1, 7.4, 44.46], [-4.22, 4.9, 45.47], [-5.89, 5.67, 42.63], [-2.68, 7.23, 42.78], [-2.86, 6.85, 40.48], [-4.81, 7.83, 40.48], [-3.84, 4.91, 40.48], [-5.79, 5.88, 38.15], [-2.86, 6.85, 38.15], [-2.86, 6.85, 35.82], [-4.81, 7.83, 35.82], [-3.84, 4.91, 35.82], [-5.79, 5.88, 33.49], [-2.86, 6.85, 33.49], [-2.86, 6.85, 31.17], [-4.81, 7.83, 31.17], [-3.84, 4.91, 31.17], [-5.64, 5.95, 28.29], [-2.94, 6.6, 28.8], [-2.01, 6.09, 26.75], [-3.77, 8.98, 26.63], [-4.18, 6.08, 26.12], [-4.12, 9.81, 46.98], [-4.36, 2.6, 47.22], [-4.94, 2.84, 45.02], [-3.15, 11.3, 44.46], [-2.28, 8.8, 45.47], [-3.94, 9.57, 42.63], [-4.63, 3.34, 42.78], [-4.81, 2.96, 40.48], [-6.76, 3.93, 40.48], [-1.89, 8.8, 40.48], [-3.84, 9.78, 38.15], [-4.81, 2.96, 38.15], [-4.81, 2.96, 35.82], [-6.76, 3.93, 35.82], [-1.89, 8.8, 35.82], [-3.84, 9.78, 33.49], [-4.81, 2.96, 33.49], [-4.81, 2.96, 31.17], [-6.76, 3.93, 31.17], [-1.89, 8.8, 31.17], [-3.72, 9.67, 29.31], [-1.22, 10.35, 28.79], [-1.68, 10.2, 26.68], [-7.06, 4.2, 26.85], [-0.65, 8.08, 26.73], [-2.17, 3.96, 46.98], [1.49, 4.55, 47.22], [0.9, 4.79, 45.02], [-1.2, 5.46, 44.46], [-0.33, 2.95, 45.47], [-1.99, 3.73, 42.63], [1.21, 5.29, 42.78], [1.03, 4.91, 40.48], [-0.92, 5.88, 40.48], [0.06, 2.96, 40.48], [-1.89, 3.93, 38.15], [1.03, 4.91, 38.15], [1.03, 4.91, 35.82], [-0.92, 5.88, 35.82], [0.06, 2.96, 35.82], [-1.89, 3.93, 33.49], [1.03, 4.91, 33.49], [1.03, 4.91, 31.17], [-0.92, 5.88, 31.17], [0.06, 2.96, 31.17], [-1.94, 4.02, 29.39], [1.94, 4.63, 28.78], [1.62, 5.35, 26.75], [-0.35, 5.68, 28.14], [0.21, 3.42, 26.63], [-0.22, 7.86, 46.98], [-0.46, 0.65, 47.22], [-1.05, 0.89, 45.02], [0.75, 9.35, 44.46], [1.62, 6.85, 45.47], [-0.05, 7.62, 42.63], [-0.74, 1.39, 42.78], [-0.92, 1.01, 40.48], [-2.86, 1.98, 40.48], [2.01, 6.85, 40.48], [0.06, 7.83, 38.15], [-0.92, 1.01, 38.15], [-0.92, 1.01, 35.82], [-2.86, 1.98, 35.82], [2.01, 6.85, 35.82], [0.06, 7.83, 33.49], [-0.92, 1.01, 33.49], [-0.92, 1.01, 31.17], [-2.86, 1.98, 31.17], [2.01, 6.85, 31.17], [0.02, 7.93, 29.28], [-1.54, 1.49, 28.8], [-1.61, 1.95, 26.7], [-3.2, 3.68, 26.87], [1.94, 7.55, 26.13]], "relaxed_positions_A": [[-0.0, 7.79, 6.54], [-1.94, 5.85, 6.74], [-3.89, 3.9, 8.45], [-0.0, 5.84, 8.49], [-1.95, 7.79, 8.49], [-1.94, 5.85, 10.47], [-3.9, 3.89, 10.46], [-3.9, 5.84, 12.4], [-1.95, 3.9, 12.4], [-3.9, 3.9, 12.43], [-1.95, 5.84, 14.19], [-3.9, 3.9, 14.38], [-1.95, 5.84, 16.67], [-3.9, 3.9, 16.86], [-1.95, 5.84, 18.63], [-1.95, 7.79, 18.66], [0.0, 5.84, 18.66], [-3.9, 3.92, 20.63], [-1.96, 5.89, 20.62], [-1.97, 3.91, 22.51], [-3.88, 5.86, 22.62], [-1.92, 5.87, 22.56], [-3.84, 4.07, 24.48], [-1.77, 5.79, 24.56], [-3.9, 3.89, 6.54], [-1.94, 9.74, 6.74], [-3.89, 7.79, 8.45], [-0.0, 9.74, 8.49], [-5.85, 3.89, 8.49], [-1.94, 9.74, 10.47], [-3.9, 7.79, 10.46], [-3.9, 9.74, 12.4], [-1.95, 7.79, 12.4], [-3.9, 7.79, 12.43], [-1.95, 9.74, 14.19], [-3.9, 7.79, 14.38], [-1.95, 9.74, 16.67], [-3.9, 7.79, 16.86], [-1.95, 9.74, 18.63], [-5.84, 3.9, 18.66], [0.0, 9.74, 18.66], [-3.9, 7.77, 20.63], [-1.97, 9.69, 20.64], [-1.95, 7.81, 22.66], [-3.89, 9.75, 22.68], [-1.91, 9.77, 22.56], [-3.93, 7.8, 24.47], [-1.82, 9.92, 24.58], [-3.9, 7.79, 6.54], [-5.84, 5.85, 6.74], [-7.79, 3.9, 8.45], [-3.9, 5.84, 8.49], [1.95, 3.89, 8.49], [-5.84, 5.85, 10.47], [3.89, 7.79, 10.46], [0.0, 1.95, 12.4], [-5.84, 3.9, 12.4], [0.0, 0.0, 12.43], [-5.84, 5.84, 14.19], [-7.79, 3.9, 14.38], [-5.84, 5.84, 16.67], [0.0, 0.0, 16.86], [-5.84, 5.84, 18.63], [1.95, 3.9, 18.66], [-3.9, 5.84, 18.66], [-7.77, 3.91, 20.62], [-5.82, 5.83, 20.54], [-5.82, 3.88, 22.46], [-0.04, 1.96, 22.42], [-5.85, 5.83, 22.6], [-3.87, 11.66, 24.54], [-6.06, 5.8, 24.37], [3.89, 7.79, 6.54], [1.96, 5.85, 6.74], [0.01, 3.9, 8.45], [-3.9, 9.74, 8.49], [1.95, 7.79, 8.49], [1.95, 5.85, 10.47], [-0.0, 3.89, 10.46], [0.0, 5.84, 12.4], [-5.84, 7.79, 12.4], [0.0, 3.9, 12.43], [1.95, 5.84, 14.19], [0.0, 3.9, 14.38], [1.95, 5.84, 16.67], [0.0, 3.9, 16.86], [1.95, 5.84, 18.63], [1.95, 7.79, 18.66], [-3.9, 9.74, 18.66], [0.02, 3.87, 20.6], [2.0, 5.9, 20.63], [-5.84, 7.79, 22.44], [0.02, 5.86, 22.49], [1.96, 5.82, 22.55], [-0.01, 3.83, 24.28], [1.83, 5.52, 24.58], [-0.0, 3.89, 6.54], [-1.94, 1.95, 6.74], [0.01, 7.79, 8.45], [-0.0, 1.95, 8.49], [-1.95, 3.89, 8.49], [-1.94, 1.95, 10.47], [-0.0, 7.79, 10.46], [-3.9, 1.95, 12.4], [1.95, 7.79, 12.4], [0.0, 7.79, 12.43], [-1.95, 1.95, 14.19], [0.0, 7.79, 14.38], [-1.95, 1.95, 16.67], [0.0, 7.79, 16.86], [-1.95, 1.95, 18.63], [-1.95, 3.9, 18.66], [0.0, 1.95, 18.66], [0.0, 7.8, 20.62], [-2.0, 1.91, 20.61], [1.97, 7.78, 22.7], [0.0, 9.71, 22.55], [-1.94, 1.95, 22.55], [0.07, 7.8, 24.44], [-1.94, 2.1, 24.54], [-6.12, 5.93, 46.91], [-2.47, 6.51, 47.15], [-3.06, 6.75, 44.96], [-5.16, 7.42, 44.39], [-4.28, 4.92, 45.41], [-5.95, 5.69, 42.57], [-2.74, 7.25, 42.71], [-2.92, 6.87, 40.41], [-4.87, 7.85, 40.41], [-3.9, 4.93, 40.41], [-5.85, 5.9, 38.08], [-2.92, 6.87, 38.08], [-2.92, 6.87, 35.76], [-4.87, 7.85, 35.76], [-3.9, 4.93, 35.76], [-5.85, 5.9, 33.43], [-2.92, 6.87, 33.43], [-2.92, 6.87, 31.1], [-4.87, 7.85, 31.1], [-3.9, 4.93, 31.1], [-5.67, 6.0, 28.15], [-3.01, 6.62, 28.81], [-1.98, 6.04, 26.74], [-3.73, 8.92, 26.66], [-4.13, 6.04, 26.11], [-4.18, 9.83, 46.91], [-4.42, 2.62, 47.15], [-5.0, 2.86, 44.96], [-3.21, 11.32, 44.39], [-2.34, 8.82, 45.41], [-4.0, 9.59, 42.57], [-4.69, 3.36, 42.71], [-4.87, 2.98, 40.41], [-6.82, 3.95, 40.41], [-1.95, 8.82, 40.41], [-3.9, 9.8, 38.08], [-4.87, 2.98, 38.08], [-4.87, 2.98, 35.76], [-6.82, 3.95, 35.76], [-1.95, 8.82, 35.76], [-3.9, 9.8, 33.43], [-4.87, 2.98, 33.43], [-4.87, 2.98, 31.1], [-6.82, 3.95, 31.1], [-1.95, 8.82, 31.1], [-3.75, 9.75, 29.19], [-1.22, 10.35, 28.77], [-1.65, 10.19, 26.66], [-7.1, 4.16, 26.91], [-0.65, 8.05, 26.73], [-2.23, 3.98, 46.91], [1.43, 4.57, 47.15], [0.84, 4.81, 44.96], [-1.26, 5.48, 44.39], [-0.39, 2.97, 45.41], [-2.05, 3.74, 42.57], [1.15, 5.31, 42.71], [0.97, 4.93, 40.41], [-0.98, 5.9, 40.41], [-0.0, 2.98, 40.41], [-1.95, 3.95, 38.08], [0.97, 4.93, 38.08], [0.97, 4.93, 35.76], [-0.98, 5.9, 35.76], [-0.0, 2.98, 35.76], [-1.95, 3.95, 33.43], [0.97, 4.93, 33.43], [0.97, 4.93, 31.1], [-0.98, 5.9, 31.1], [-0.0, 2.98, 31.1], [-2.03, 4.01, 29.31], [1.88, 4.7, 28.74], [1.63, 5.34, 26.71], [-0.42, 5.67, 28.2], [0.16, 3.41, 26.67], [-0.28, 7.88, 46.91], [-0.52, 0.67, 47.15], [-1.11, 0.91, 44.96], [0.69, 9.37, 44.39], [1.56, 6.87, 45.41], [-0.11, 7.64, 42.57], [-0.8, 1.41, 42.71], [-0.98, 1.03, 40.41], [-2.92, 2.0, 40.41], [1.95, 6.87, 40.41], [-0.0, 7.85, 38.08], [-0.98, 1.03, 38.08], [-0.98, 1.03, 35.76], [-2.92, 2.0, 35.76], [1.95, 6.87, 35.76], [-0.0, 7.85, 33.43], [-0.98, 1.03, 33.43], [-0.98, 1.03, 31.1], [-2.92, 2.0, 31.1], [1.95, 6.87, 31.1], [0.01, 7.94, 29.2], [-1.53, 1.44, 28.81], [-1.6, 1.93, 26.68], [-3.21, 3.64, 26.89], [1.94, 7.57, 26.15]], "largest_force_eV_per_A": 0.032}, "notes_on_the_results": {"warnings": ["In the slab of KHgF₃, the elements' potentials have shifted from the bulk's by amounts that differ by 0.29 eV, and their mean places its edges.", "The joined cell has rearranged, moving an atom of F in KHgF₃ by 1.9 Å, and another search could end elsewhere.", "The crystals have begun to react or mix, and the values include that. These atoms have lost at least half of their shortest bonds to their own crystal, and are bonded to the other: 2 F of KHgF₃ (from Hg to Sr).", "In the joined cell, through much of the slab of KHgF₃, some distances between neighbours have changed by about 0.5 Å beyond any strain, so it may no longer have the structure that is named."]}, "run_times": ["structure search with the learned potential PET-MAD and D3 (220 atoms): 510 s on 16 vCPUs (AMD EPYC).", "r²SCAN+rVV10 potentials and edges of a bulk crystal in our DFT code, 2 runs (5 to 12 atoms): 4 to 9 s each on 16 vCPUs (AMD EPYC).", "HSE06 band edges of a bulk crystal in our DFT code, 2 runs (5 to 12 atoms): 11 to 14 s each on 16 vCPUs (AMD EPYC, Intel Xeon).", "r²SCAN+rVV10 relaxation of a slab in our DFT code, 5 runs (100 to 220 atoms): 85 to 1,808 s each on 16 vCPUs (Intel Xeon).", "r²SCAN+rVV10 single point of a slab in our DFT code, 2 runs (220 atoms): 347 to 820 s each on 60 vCPUs (Intel Xeon).", "r²SCAN+rVV10 single point of a slab in our DFT code, 3 runs (100 to 120 atoms): 123 to 203 s each on 16 vCPUs (Intel Xeon)."]}